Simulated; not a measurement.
{"series": "Reactions of MoOCl4 in the gas: insertion at Mo–Cl", "what_changes": "the other molecule", "about": "These values are gathered from the members' own records, and the series may have further members that aren't given here. A pair of members is compared in the methods that have both. The methods disagree on it if two put it in opposite orders, each by more than any stated margin, and it's otherwise too close to tell if one is within that margin. Signs are counted likewise. A percentage is null where the mean size is within the margin. Agreement between methods doesn't show that they're right.", "quantities": [{"quantity": "the reaction's enthalpy at 298 K, in kJ/mol", "methods_and_checks": ["Single points in def2-TZVPD in PySCF, on ωB97X-D3(BJ) structures (or in a few cases ωB97X-V's) that the learned potential OrbMol-v2 proposed, with harmonic thermal terms. Each is one reaction of free molecules in the gas, which was listed by rule, and the pair may react faster in another way. Against measurements on small molecules, ωB97M-V missed three of our five marks. Its reaction enthalpies are off by 7 kJ/mol on average (8%) in 27 cases with no transition metal, which passed, and by 20 (24%) in 14 with one, which missed. Its 16 rates of abstraction are off threefold on average, which passed. Its 12 other rates are off twentyfold, and their changes between like cases by 106%, which missed. The worst are its only two of transition metals: Ti(NMe2)4 with NH3 is ten million times too slow, for no known reason, and Fe(CO)4 with H2, which changes spin, 20,000 times too fast. Its 20 activation energies are off by 7 kJ/mol (42%), which missed. In that order CCSD(T), which lacks that Ti case, is off by 6%, 16%, elevenfold, eightfold and 21%. Four more cases have no calculated rate. Nearly all the rates are of silanes and germanes, and none is of Mo, W, Ru, Rh or Ir, nor of an exchange between centres, a silylation, an addition to an oxo or a transfer of O."], "members": [{"member": "MoOCl4 + GeH2 → MoO(GeH2Cl)Cl3", "note": "Its own record has doubts.", "ωB97M-V": -222.2, "PW6B95-D3(BJ)": -214.9, "PBE0-D3(BJ)": -225.7, "r²SCAN-D4": -209.8}, {"member": "MoOCl4 + SiCl2 → MoO(SiCl3)Cl3", "note": "Its own record has doubts.", "ωB97M-V": -198.2, "PW6B95-D3(BJ)": -194.0, "PBE0-D3(BJ)": -205.7, "r²SCAN-D4": -189.0}, {"member": "MoOCl4 + SiF2 → MoO(SiClF2)Cl3", "note": "Its own record has doubts.", "ωB97M-V": -197.2, "PW6B95-D3(BJ)": -193.1, "PBE0-D3(BJ)": -204.5, "r²SCAN-D4": -195.7}, {"member": "MoOCl4 + SiH2 → MoO(SiH2Cl)Cl3", "note": "Its own record has doubts.", "ωB97M-V": -299.4, "PW6B95-D3(BJ)": -296.0, "PBE0-D3(BJ)": -303.7, "r²SCAN-D4": -287.4}, {"member": "MoOCl4 + SiHCl → MoO(SiHCl2)Cl3", "note": "Its own record has doubts.", "ωB97M-V": -262.3, "PW6B95-D3(BJ)": -257.4, "PBE0-D3(BJ)": -267.3, "r²SCAN-D4": -250.5}], "agreement": {"margin": 4.0, "all methods": {"on_each_member's_sign": {"agree": 5, "disagree": 0}, "on_each_pair's_order": {"agree": 9, "disagree": 0, "too_close_to_tell": 1}}, "PW6B95-D3(BJ) against ωB97M-V": {"on_each_member's_sign": {"agree": 5, "disagree": 0}, "on_each_pair's_order": {"agree": 9, "disagree": 0, "too_close_to_tell": 1}, "mean_difference": 4.78, "mean_absolute_difference_as_percent_of_the_mean_size": 2.0, "mean_absolute_difference_in_changes_between_members_as_percent_of_their_mean_size": 3.2}, "PBE0-D3(BJ) against ωB97M-V": {"on_each_member's_sign": {"agree": 5, "disagree": 0}, "on_each_pair's_order": {"agree": 9, "disagree": 0, "too_close_to_tell": 1}, "mean_difference": -5.52, "mean_absolute_difference_as_percent_of_the_mean_size": 2.3, "mean_absolute_difference_in_changes_between_members_as_percent_of_their_mean_size": 4.1}, "r²SCAN-D4 against ωB97M-V": {"on_each_member's_sign": {"agree": 5, "disagree": 0}, "on_each_pair's_order": {"agree": 9, "disagree": 0, "too_close_to_tell": 1}, "mean_difference": 9.38, "mean_absolute_difference_as_percent_of_the_mean_size": 4.0, "mean_absolute_difference_in_changes_between_members_as_percent_of_their_mean_size": 9.2}}}]}